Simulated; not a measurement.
{"series": "Adsorption of H2S on GaN(10-10)", "what_changes": "how the surface is ended", "about": "These values are gathered from the members' own records, and the series may have further members that aren't given here. A pair of members is compared in the methods that have both. The methods disagree on it if two put it in opposite orders, each by more than any stated margin, and it's otherwise too close to tell if one is within that margin. Signs are counted likewise. A percentage is null where the mean size is within the margin. Agreement between methods doesn't show that they're right.", "quantities": [{"quantity": "adsorption energy, in eV", "methods_and_checks": ["Plane-wave PAW DFT, with one adsorbate in a periodic slab's cell. A learned potential proposed the poses, r²SCAN+rVV10 relaxed the best, and the other functionals took its lowest structure, which they relaxed again on metals and left as it was elsewhere, so another form may be lower in them. Each value is for the lowest structure found in which the adsorbate stays whole, counted from the clean slab and the free adsorbate, and is negative for binding. A member that reacted in every start, or in effect in its lowest structure, is missing. Reactions weren't searched for and no barrier was calculated, so a member with no remark on a lower product may be only metastable too. Members can also differ in their cell, as each one's coverage shows, and unlike surfaces in their slab's thickness and in how fully they're ended."], "members": [{"member": "GaN(10-10), with one F on each top Ga and one H on each top N", "note": "1.0 per nm²; hydrogen-bonded; its class is unchecked against measurements", "r²SCAN+rVV10": -0.52, "rev-vdW-DF2": -0.45, "RPBE-D3": -0.48, "HSE06-D3": -0.55, "ωB97M-V": -0.52}, {"member": "GaN(10-10), with one NH₂ on each top Ga and one H on each top N", "note": "1.0 per nm²; hydrogen-bonded; its class is unchecked against measurements", "r²SCAN+rVV10": -0.41, "rev-vdW-DF2": -0.35, "RPBE-D3": -0.41, "HSE06-D3": -0.45, "ωB97M-V": -0.34}, {"member": "GaN(10-10), with one OH on each top Ga and one H on each top N", "note": "1.0 per nm²; hydrogen-bonded; its class is unchecked against measurements", "r²SCAN+rVV10": -0.44, "rev-vdW-DF2": -0.37, "RPBE-D3": -0.41, "HSE06-D3": -0.46, "ωB97M-V": -0.39}], "agreement": {"margin": 0.05, "all methods": {"on_each_member's_sign": {"agree": 3, "disagree": 0}, "on_each_pair's_order": {"agree": 2, "disagree": 0, "too_close_to_tell": 1}}, "rev-vdW-DF2 against r²SCAN+rVV10": {"on_each_member's_sign": {"agree": 3, "disagree": 0}, "on_each_pair's_order": {"agree": 2, "disagree": 0, "too_close_to_tell": 1}, "mean_difference": 0.0667, "mean_absolute_difference_as_percent_of_the_mean_size": 14.6, "mean_absolute_difference_in_changes_between_members_as_percent_of_their_mean_size": 9.1}, "RPBE-D3 against r²SCAN+rVV10": {"on_each_member's_sign": {"agree": 3, "disagree": 0}, "on_each_pair's_order": {"agree": 2, "disagree": 0, "too_close_to_tell": 1}, "mean_difference": 0.0233, "mean_absolute_difference_as_percent_of_the_mean_size": 5.1, "mean_absolute_difference_in_changes_between_members_as_percent_of_their_mean_size": 36.4}, "HSE06-D3 against r²SCAN+rVV10": {"on_each_member's_sign": {"agree": 3, "disagree": 0}, "on_each_pair's_order": {"agree": 2, "disagree": 0, "too_close_to_tell": 1}, "mean_difference": -0.03, "mean_absolute_difference_as_percent_of_the_mean_size": 6.6, "mean_absolute_difference_in_changes_between_members_as_percent_of_their_mean_size": 18.2}, "ωB97M-V against r²SCAN+rVV10": {"on_each_member's_sign": {"agree": 3, "disagree": 0}, "on_each_pair's_order": {"agree": 2, "disagree": 0, "too_close_to_tell": 1}, "mean_difference": 0.04, "mean_absolute_difference_as_percent_of_the_mean_size": 8.8, "mean_absolute_difference_in_changes_between_members_as_percent_of_their_mean_size": 63.6}}}]}